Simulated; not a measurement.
{"material": "Pm-3m SrMg(100) on I-42m Cu₂CdGeSe₄(001)", "family": "metals on semiconductors and insulators", "design": {"substrate": "Cu2CdGeSe4", "film": "SrMg", "fit": 1}, "method": "One abrupt interface between two stoichiometric slabs in vacuum, at 0 K, with the film strained to the substrate. Indices are on the axes of each space group's standard setting. Each crystal was relaxed beforehand in r²SCAN+rVV10 in VASP. The learned potential PET-MAD ranked its faces and endings, and with D3 chose the arrangement, and but for magnetic metals and some other magnets set the film's thinning and inner displacements and each slab's far face, which DFT holds as they are. r²SCAN+rVV10 in our DFT code (PAW, 480 eV, dipole correction) relaxed up to 6 Å on each side of the interface, and the same atoms of each slab alone, for up to three pairs of endings. The values are those of the pair with the highest work of separation less the cost of its two cuts, which is the potential's less what the bare slabs gain in DFT. Band edges are those of the unstrained bulk crystals in HSE06, plus any spin–orbit shift from r²SCAN in VASP, lined up by the atoms' potentials in each slab's middle, and followed to the interface along any field there.", "check_against_measurements": {"summary": "The barriers were compared with published measurements on 249 pairs, whatever face was measured and with a pair's two barriers related by its measured gap, and were 0.45 eV off for electrons and 0.53 for holes (root mean square), with the largest misses on wide gaps. Their differences between two substrates under one metal beat predicting none, though for electrons only narrowly without the gaps of over 5 eV, but those between two metals on one substrate didn't: they were 0.44 eV off against 0.38, though 70% of those measured at 0.2 eV or more had the right sign. The works were compared with those of 62 pairs, mostly from liquid drops on ceramics or glass and then raised by 28% (the median by which the solid metals' calculated surface energies exceed their liquids' measured surface tensions), and were 0.76 J/m² too high on average, most of all on nitrides, SiC and diamond, and their differences were worse than predicting none (1.04 against 0.54 J/m²). The dipole is unchecked. Where two metals' barriers were calculated to differ by 0.65 eV or more, the measured difference was typically a third of that, so a ranking of metals is the calculation's, and may not hold in real contacts. The 25 electron barriers that were calculated at 0.6 eV or less, with 1.5 eV or more for holes, were 0.5 eV too low on average. About a fifth of the library was added after this comparison: most of its magnets, ordered alloys and semimetals, every crystal of over 24 atoms, and those with Pr, Nd or a noble gas. Eleven electron barriers with those metals, seven of them Cr's, were then 0.77 eV off, or 0.43 without Cr on BN, which was 2.2 eV too low. Three more were stopped unfinished.", "properties": {"electron barrier": {"bar": "missed, with an error in a change of substrate of 0.63 eV, against a bar of 0.40 and 1.31 for predicting no change", "least_change_taken_as_resolved": "0.65 eV"}, "hole barrier": {"bar": "missed, with an error in a change of substrate of 0.80 eV, against a bar of 0.40 and 1.71 for predicting no change", "least_change_taken_as_resolved": "0.8 eV"}}, "failed": {"a barrier's change between two metals on one substrate": "an error of 0.44 eV, against a bar of 0.40 and 0.38 for predicting no change", "work of separation": "an error in a change of 1.04 J/m², against a bar of 0.45 and 0.54 for predicting no change"}}, "warnings": ["Nothing tests how far the two crystals would react in time, or whether this interface could be grown. Other faces, endings or oxygen contents can give very different values."], "caution": "Some of these results are doubtful; see the notes after them.", "substrate": {"formula": "Cu2CdGeSe4", "space_group": "I-42m", "lattice_lengths_A": [5.754, 5.754, 11.037], "face": "(001)", "cells_in_the_ending": 1, "outer_planes_before_relaxing": "Cu, Se₂ at 1.3 Å, CdGe at 2.8 Å (the cut goes through a plane of Cu₂, and leaves it partly filled, with Cu)", "on_the_relaxed_bare_face": "each element's outermost atom lies at a depth of 0.0 Å for Cu, 0.1 Å for Se, 1.5 Å for Cd and 1.6 Å for Ge", "hse06_gap_eV": 0.83, "r2scan_rvv10_gap_without_spin_orbit_coupling_eV": 0.17, "spin_orbit_coupling_included": true, "bare_ionisation_energy_eV": 5.3, "bare_electron_affinity_eV": 4.47}, "film": {"formula": "SrMg", "space_group": "Pm-3m", "lattice_lengths_A": [4.179, 4.179, 4.179], "face": "(100)", "cells_in_the_ending": 1, "outer_planes_before_relaxing": "Sr, Mg at 2.1 Å", "on_the_relaxed_bare_face": "each element's outermost atom lies at a depth of 0.0 Å for Sr and 2.1 Å for Mg", "note": "The lattice lengths are the unstrained crystal's, and the bare levels the strained film's.", "bare_work_function_eV": 2.73}, "fit": "2 cells of SrMg(100) on 1 of Cu₂CdGeSe₄(001), with [01-1] along [100], in 33.1 Å² and 44 atoms; the film is strained by −2.6% and −2.6% in the plane and +3.1% along its normal", "values": {"electron_barrier_eV": 0.44, "hole_barrier_eV": 0.39, "work_of_separation_J_per_m2": 2.67, "shortest_distance_across_A": 2.78, "interface_dipole_eV": -2.19}, "standard_errors": {"electron_barrier_eV": 0.2, "hole_barrier_eV": 0.2, "interface_dipole_eV": 0.2}, "definitions": {"electron_barrier_eV": "The substrate's conduction edge less the Fermi level.", "hole_barrier_eV": "The Fermi level less the substrate's valence edge.", "work_of_separation_J_per_m2": "The energy to part the interface into two relaxed slabs, with the film still strained.", "shortest_distance_across_A": "The shortest distance between an atom of the substrate and one of the film.", "interface_dipole_eV": "How far joining raises the film's levels against the substrate's, from where a common vacuum level puts them.", "standard_errors": "Rough allowances for tied endings, a field in a slab, charge in r²SCAN's bands or a semimetal's gap on the k-mesh. They aren't statistical, and leave out the method's own error."}, "search": ["the learned potential PET-MAD, with D3's dispersion, relaxed 32 placings of 2 pairs of endings, and has a work of separation of 2.76 J/m² for this one", "Cu₂CdGeSe₄ ends, before relaxing and in one cell of its face, in Cu, Se₂ at 1.3 Å, CdGe at 2.8 Å (the cut goes through a plane of Cu₂, and leaves it partly filled, with Cu)", "SrMg ends, before relaxing and in one cell of its face, in Sr, Mg at 2.1 Å"], "other_endings": ["in the same DFT with SrMg ending in Mg, Sr at 2.1 Å, which ranks 1.20 J/m² behind: electron barrier 0.29 eV, hole barrier 0.54 eV, dipole −1.39 eV and work of separation 1.47 J/m², with a bare work function of 3.38 eV for SrMg and Mg–Se nearest across (its joined cell's furthest atom, of Se, moved 1.69 Å; less sure, for a rearranged joined cell)"], "bonding": "shortest distance across 2.78 Å (Mg–Se, the film's atom first); contacts within 1.17 times their covalent radii and 0.7 Å of both atoms' shortest: Mg–Se 6.0 per nm² at 2.78–2.79 Å, Sr–Se 24.2 per nm² at 2.91–2.95 Å, Sr–Cu 6.0 per nm² at 2.99–3.02 Å", "structure": {"cell_A": [[5.754, 0.0, 0.0], [0.0, 5.754, 0.0], [0.0, 0.0, 46.08]], "symbols": "Cu Se Se Cd Ge Se Se Cu Cu Se Se Cd Ge Se Se Cu Cu Se Se Cd Ge Se Se Cu Cu Se Se Cd Ge Se Se Cu Mg Sr Mg Sr Mg Sr Mg Sr Mg Sr Mg Sr", "substrate_atoms": 32, "positions_from_the_learned_potential_A": [[2.88, 0.01, 6.6], [1.17, 4.33, 6.65], [4.6, 1.44, 6.65], [2.87, 2.88, 8.11], [5.75, 5.75, 8.18], [4.41, 4.42, 9.67], [1.34, 1.33, 9.67], [5.75, 2.88, 10.92], [2.88, 5.75, 10.92], [4.2, 1.55, 12.18], [1.55, 4.2, 12.18], [0.0, 0.0, 13.68], [2.88, 2.88, 13.68], [1.55, 1.55, 15.17], [4.2, 4.2, 15.17], [2.88, 0.0, 16.44], [0.0, 2.88, 16.44], [1.33, 4.43, 17.7], [4.43, 1.33, 17.7], [2.88, 2.88, 19.2], [0.0, 0.0, 19.2], [4.43, 4.43, 20.69], [1.33, 1.33, 20.69], [5.69, 2.83, 21.96], [2.82, 5.69, 21.96], [4.18, 1.48, 23.23], [1.48, 4.18, 23.23], [0.68, 0.69, 24.49], [2.89, 2.89, 24.73], [3.23, 0.52, 27.95], [0.5, 3.25, 27.93], [1.79, 1.81, 26.41], [3.3, 0.44, 39.48], [3.3, 3.31, 37.34], [3.31, 0.44, 35.18], [3.32, 3.34, 32.95], [3.22, 0.53, 30.78], [3.39, 3.41, 28.46], [0.42, 3.31, 39.48], [0.42, 0.44, 37.34], [0.43, 3.32, 35.18], [0.41, 0.42, 32.96], [0.52, 3.24, 30.77], [0.34, 0.36, 28.58]], "relaxed_positions_A": [[2.88, 0.01, 6.6], [1.17, 4.33, 6.65], [4.6, 1.44, 6.65], [2.87, 2.88, 8.11], [5.75, 5.75, 8.18], [4.41, 4.42, 9.67], [1.34, 1.33, 9.67], [5.75, 2.88, 10.92], [2.88, 5.75, 10.92], [4.2, 1.55, 12.18], [1.55, 4.2, 12.18], [0.0, 0.0, 13.68], [2.88, 2.88, 13.68], [1.55, 1.55, 15.17], [4.2, 4.2, 15.17], [2.88, 0.0, 16.44], [0.0, 2.88, 16.44], [1.33, 4.43, 17.7], [4.43, 1.33, 17.7], [2.88, 2.88, 19.2], [0.0, 0.0, 19.2], [4.43, 4.43, 20.69], [1.33, 1.33, 20.69], [5.69, 2.84, 21.95], [2.84, 5.69, 21.95], [4.18, 1.51, 23.22], [1.5, 4.18, 23.22], [0.68, 0.68, 24.47], [2.92, 2.92, 24.75], [3.22, 0.51, 27.97], [0.5, 3.24, 27.96], [1.81, 1.82, 26.41], [3.3, 0.44, 39.52], [3.3, 3.31, 37.37], [3.3, 0.44, 35.21], [3.32, 3.34, 32.96], [3.21, 0.53, 30.75], [3.39, 3.4, 28.45], [0.42, 3.31, 39.52], [0.42, 0.44, 37.37], [0.43, 3.32, 35.21], [0.41, 0.42, 32.98], [0.52, 3.23, 30.75], [0.34, 0.35, 28.56]], "largest_force_eV_per_A": 0.029}, "notes_on_the_results": {"known_limit": "Against measurements of liquid metals on crystals with a gap, this method's works of separation did worse than predicting no change. They are those of ideal, clean faces, and can be many times the measured ones, above all on diamond, SiC and nitrides. Our DFT code often warns that a k-mesh, which is shifted off Γ, lacks the crystal's symmetry. For 107 bulk crystals with that warning, the HSE06 gaps were within 0.1 eV of VASP's. Its effect on the slabs is untested. ", "warnings": ["Cu₂CdGeSe₄'s bare levels, and so the dipole, are those of its partly filled plane, and may be far from a real surface's. So may the line-up, where the crystals hardly bond.", "The Fermi level has reached r²SCAN's own valence band, whose carriers hold it back, so the barriers are less sure. The edges are read just behind the relaxed atoms.", "The joined cell has rearranged, moving an atom of Se in Cu₂CdGeSe₄ by 2.9 Å, and another search could end elsewhere.", "The crystals have begun to react or mix, and the values include that. These atoms have lost at least half of their shortest bonds to their own crystal, and are bonded to the other: 1 Se of Cu₂CdGeSe₄ (from Ge to Mg) and 1 Se of Cu₂CdGeSe₄ (from Cd to Mg)."]}, "run_times": ["structure search with the learned potential PET-MAD and D3 (44 atoms): 120 s on 16 vCPUs (AMD EPYC).", "r²SCAN+rVV10 potentials and edges of a bulk crystal in our DFT code (8 atoms): 15 s on 16 vCPUs (AMD EPYC).", "HSE06 band edges of a bulk crystal in our DFT code (8 atoms): 19 s on 16 vCPUs (AMD EPYC).", "r²SCAN+rVV10 relaxation of a slab in our DFT code, 2 runs (32 to 44 atoms): 65 to 83 s each on 16 vCPUs (AMD EPYC).", "r²SCAN+rVV10 single point of a slab in our DFT code, 2 runs (32 to 44 atoms): 54 to 122 s each on 16 vCPUs (AMD EPYC, Intel Xeon).", "r²SCAN+rVV10 relaxation of a slab in our DFT code, 3 runs (12 to 44 atoms): 25 to 675 s each on 16 vCPUs (AMD EPYC, Intel Xeon).", "r²SCAN+rVV10 single point of a slab in our DFT code, 3 runs (12 to 44 atoms): 20 to 355 s each on 16 vCPUs (AMD EPYC)."]}